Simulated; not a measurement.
{"formula": "Zr3NbAl2", "space_group": "P-3m1", "property": "orbital make-up of the electronic states", "method": {"name": "r²SCAN, with Löwdin's projections of the states", "program": "our DFT code", "known_error": "In our tests on 61 crystals, our DFT code and VASP agreed within 0.05 eV on a centre and 1 point on a share nine times in ten, but another choice of orbitals often changes a share by 10 to 60% of itself, and typically moves a centre by 0.1 eV, or by 0.3 for an early metal's d and 0.7 for a metal's p."}, "notes": ["Our DFT code projects the states on free atoms' orbitals, made orthogonal by Löwdin's method, and our own script averages over energy, so counts and shares are approximate.", "A shell's centre is the mean energy of the middle 80% of its filled states, over all its element's atoms, and its marks are the means around their 10% and 90% points. Its count includes its share of the bonds, so a formally empty shell has one too.", "Energies are from the Fermi level, and states are counted down to −17 eV. A shell may have gaps between its marks, so its centre is a mean and needn't be a level. Weight in a distant band can pull a mark far out, and the centre too.", "Densities of states are of both spins, and are converged to about 5%, except beside narrow peaks and in dips. Those at the Fermi level are averaged over about 0.1 eV, so beside a steep edge they take in its tail.", "The rest of the states lies in shells that aren't named, such as most elements' outer s, or in no orbital, as between the atoms. Most metals' empty p shells aren't projected on, so their neighbours' counts and shares take in part of that weight."], "caution": "The crystal's structure or ground state is in some doubt; see the notes after the results.", "values": {"filled_shells": {"Zr 4d": {"electrons_per_atom": 3.1, "centre_eV": -1.52, "lower_mark_eV": -4.0, "upper_mark_eV": -0.3}, "Nb 4d": {"electrons_per_atom": 4.3, "centre_eV": -1.33, "lower_mark_eV": -3.4, "upper_mark_eV": -0.4}, "Al 3p": {"electrons_per_atom": 2.3, "centre_eV": -2.0, "lower_mark_eV": -3.9, "upper_mark_eV": -0.6}}, "states_at_the_fermi_level_per_eV_per_atom": 0.71, "mean_states_per_eV_per_atom_in_ranges_from_the_fermi_level": {"−1.5 to 0 eV": 1.11, "−0.3 to 0 eV": 0.85, "0 to 0.3 eV": 0.47, "0 to 1.5 eV": 0.56}, "shares_at_the_fermi_level_percent": {"Zr 4d": 63, "Nb 4d": 20, "Al 3p": 9, "the rest": 8}, "states_at_the_fermi_level_per_eV_per_atom_of_its_element": {"Zr 4d": 0.88, "Nb 4d": 0.86, "Al 3p": 0.2}}, "structure": {"cell": {"a": 4.86, "c": 5.769}, "sites": [["Zr", "1a", 0, 0, 0], ["Zr", "2d", "1/3", "2/3", 0.2709], ["Nb", "1b", 0, 0, 0.5], ["Al", "2d", "1/3", "2/3", 0.7604]], "relaxed_in": "r²SCAN", "starting_structure": "a guess, made by putting other elements into another crystal's structure, and relaxing or resizing it with learned potentials"}, "ground_state": {"method": "r²SCAN", "program": "our DFT code", "energy_above_hull_meV_per_atom": 28, "magnetic_order": "antiferromagnetic"}, "notes_on_the_results": {"notes": ["Within 1.5 eV of the Fermi level the density of states, per eV and atom and averaged over about 0.1 eV, is highest (1.66) at −0.80 eV. It stays above half of that from −1.58 to −0.12 eV, which reaches beyond those 1.5 eV. Within 1.5 eV of the Fermi level it is lowest (0.33) at +0.25 eV.", "The remaining notes are on the crystal's structure and ground state.", "Only some starts reach its moments, and DFT often gives such a metal moments that the real one lacks, so this one's may not be real."]}, "run_times": {"this_property": ["Our DFT code, r²SCAN single point with density of states (12 atoms, 243 k-points, 1,536-point k-mesh for the density of states, spin-polarised): 27 s on 16 vCPUs (AMD EPYC)."]}}